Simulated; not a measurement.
{"material": "Pm-3m NdHg(110) on P6₃mc ZnO(11-20)", "family": "metals on semiconductors and insulators", "design": {"substrate": "ZnO", "film": "NdHg", "fit": 1}, "method": "One abrupt interface between two stoichiometric slabs in vacuum, at 0 K, with the film strained to the substrate. Indices are on the axes of each space group's standard setting. Each crystal was relaxed beforehand in r²SCAN+rVV10 in VASP. The learned potential PET-MAD ranked its faces and endings, and with D3 chose the arrangement, and but for magnetic metals and some other magnets set the film's thinning and inner displacements and each slab's far face, which DFT holds as they are. r²SCAN+rVV10 in our DFT code (PAW, 480 eV, dipole correction) relaxed up to 6 Å on each side of the interface, and the same atoms of each slab alone, for up to three pairs of endings. The values are those of the pair with the highest work of separation less the cost of its two cuts, which is the potential's less what the bare slabs gain in DFT. Band edges are those of the unstrained bulk crystals in HSE06, plus any spin–orbit shift from r²SCAN in VASP, lined up by the atoms' potentials in each slab's middle, and followed to the interface along any field there.", "check_against_measurements": {"summary": "The barriers were compared with published measurements on 249 pairs, whatever face was measured and with a pair's two barriers related by its measured gap, and were 0.45 eV off for electrons and 0.53 for holes (root mean square), with the largest misses on wide gaps. Their differences between two substrates under one metal beat predicting none, though for electrons only narrowly without the gaps of over 5 eV, but those between two metals on one substrate didn't: they were 0.44 eV off against 0.38, though 70% of those measured at 0.2 eV or more had the right sign. The works were compared with those of 62 pairs, mostly from liquid drops on ceramics or glass and then raised by 28% (the median by which the solid metals' calculated surface energies exceed their liquids' measured surface tensions), and were 0.76 J/m² too high on average, most of all on nitrides, SiC and diamond, and their differences were worse than predicting none (1.04 against 0.54 J/m²). The dipole is unchecked. Where two metals' barriers were calculated to differ by 0.65 eV or more, the measured difference was typically a third of that, so a ranking of metals is the calculation's, and may not hold in real contacts. The 25 electron barriers that were calculated at 0.6 eV or less, with 1.5 eV or more for holes, were 0.5 eV too low on average. About a fifth of the library was added after this comparison: most of its magnets, ordered alloys and semimetals, every crystal of over 24 atoms, and those with Pr, Nd or a noble gas. Eleven electron barriers with those metals, seven of them Cr's, were then 0.77 eV off, or 0.43 without Cr on BN, which was 2.2 eV too low. Three more were stopped unfinished.", "properties": {"electron barrier": {"bar": "missed, with an error in a change of substrate of 0.63 eV, against a bar of 0.40 and 1.31 for predicting no change", "least_change_taken_as_resolved": "0.65 eV"}, "hole barrier": {"bar": "missed, with an error in a change of substrate of 0.80 eV, against a bar of 0.40 and 1.71 for predicting no change", "least_change_taken_as_resolved": "0.8 eV"}}, "failed": {"a barrier's change between two metals on one substrate": "an error of 0.44 eV, against a bar of 0.40 and 0.38 for predicting no change", "work of separation": "an error in a change of 1.04 J/m², against a bar of 0.45 and 0.54 for predicting no change"}}, "known_limit": "Against measurements of liquid metals on crystals with a gap, this method's works of separation did worse than predicting no change. They are those of ideal, clean faces, and can be many times the measured ones, above all on diamond, SiC and nitrides.", "warnings": ["The 4f electrons of Nd are held in the core, as for a trivalent atom, by pslibrary's PAW files with an added f projector that was set by agreement with VASP.", "Nothing tests how far the two crystals would react in time, or whether this interface could be grown. Other faces, endings or oxygen contents can give very different values."], "caution": "Some of these results are doubtful; see the notes after them.", "substrate": {"formula": "ZnO", "space_group": "P6_3mc", "lattice_lengths_A": [3.232, 3.232, 5.202], "face": "(11-20)", "cells_in_the_ending": 1, "outer_planes_before_relaxing": "Zn₂O₂, Zn₂O₂ at 1.6 Å", "on_the_relaxed_bare_face": "each element's outermost atom lies at a depth of 0.0 Å for O and 0.2 Å for Zn", "hse06_gap_eV": 2.52, "r2scan_rvv10_gap_without_spin_orbit_coupling_eV": 1.19, "spin_orbit_coupling_included": true, "bare_ionisation_energy_eV": 7.14, "bare_electron_affinity_eV": 4.62}, "film": {"formula": "NdHg", "space_group": "Pm-3m", "lattice_lengths_A": [3.8, 3.8, 3.8], "face": "(110)", "cells_in_the_ending": 1, "outer_planes_before_relaxing": "NdHg, NdHg at 2.7 Å", "on_the_relaxed_bare_face": "each element's outermost atom lies at a depth of 0.0 Å for Nd and 0.2 Å for Hg", "note": "The lattice lengths are the unstrained crystal's, and the bare levels the strained film's.", "bare_work_function_eV": 3.47}, "fit": "3 cells of NdHg(110) on 2 of ZnO(11-20), with [1-10] along [0001], in 58.2 Å² and 142 atoms; the film is strained by −1.8% and −3.2% in the plane and +2.7% along its normal", "values": {"electron_barrier_eV": -0.3, "hole_barrier_eV": 2.82, "work_of_separation_J_per_m2": 1.93, "shortest_distance_across_A": 2.28, "interface_dipole_eV": -0.85}, "standard_errors": {"electron_barrier_eV": 0.3, "hole_barrier_eV": 0.3, "interface_dipole_eV": 0.3}, "definitions": {"electron_barrier_eV": "The substrate's conduction edge less the Fermi level.", "hole_barrier_eV": "The Fermi level less the substrate's valence edge.", "work_of_separation_J_per_m2": "The energy to part the interface into two relaxed slabs, with the film still strained.", "shortest_distance_across_A": "The shortest distance between an atom of the substrate and one of the film.", "interface_dipole_eV": "How far joining raises the film's levels against the substrate's, from where a common vacuum level puts them.", "standard_errors": "Rough allowances for tied endings, a field in a slab, charge in r²SCAN's bands or a semimetal's gap on the k-mesh. They aren't statistical, and leave out the method's own error."}, "search": ["the learned potential PET-MAD, with D3's dispersion, relaxed 32 placings, and has a work of separation of 1.97 J/m² for this one", "ZnO ends, before relaxing and in one cell of its face, in Zn₂O₂, Zn₂O₂ at 1.6 Å", "NdHg ends, before relaxing and in one cell of its face, in NdHg, NdHg at 2.7 Å", "the potential has no spin, and was given La in place of Nd"], "other_endings": [], "bonding": "shortest distance across 2.28 Å (Nd–O, the film's atom first); contacts within 1.17 times their covalent radii and 0.7 Å of both atoms' shortest: Nd–O 8.6 per nm² at 2.28–2.41 Å, Hg–Zn 5.2 per nm² at 2.62–2.72 Å, Nd–Zn 3.4 per nm² at 2.88–3.03 Å", "structure": {"cell_A": [[5.202, 0.0, 0.0], [0.0, 11.196, 0.0], [0.0, 0.0, 50.4]], "symbols": "Zn Zn O O Zn Zn O O Zn Zn O O Zn Zn O O Zn Zn O O Zn Zn O O Zn Zn O O Zn Zn O O Zn Zn O O Zn Zn O O Zn Zn O O Zn Zn O O Zn Zn O O Zn Zn O O Zn Zn O O Zn Zn O O Zn Zn O O Zn Zn O O Zn Zn O O Zn Zn O O Zn Zn O O Zn Zn O O Zn Zn O O Zn Zn O O Zn Zn O O Zn Zn O O Zn Zn O O Zn Zn O O Nd Hg Nd Hg Nd Hg Nd Hg Nd Hg Nd Hg Nd Hg Nd Hg Nd Hg Nd Hg Nd Hg Nd Hg Nd Hg Nd Hg Nd Hg", "substrate_atoms": 112, "positions_from_the_learned_potential_A": [[5.06, 0.71, 7.92], [2.47, 4.9, 7.92], [3.24, 0.98, 7.67], [0.64, 4.63, 7.68], [5.2, 3.69, 9.24], [2.6, 1.91, 9.25], [3.23, 3.76, 9.3], [0.63, 1.84, 9.3], [5.19, 0.92, 10.93], [2.59, 4.68, 10.93], [3.22, 0.95, 10.89], [0.62, 4.65, 10.89], [0.0, 3.73, 12.52], [2.6, 1.87, 12.52], [3.23, 3.73, 12.52], [0.63, 1.87, 12.52], [0.0, 0.93, 14.13], [2.6, 4.66, 14.13], [3.23, 0.93, 14.13], [0.63, 4.66, 14.13], [0.0, 3.73, 15.75], [2.6, 1.87, 15.75], [3.23, 3.73, 15.75], [0.63, 1.87, 15.75], [0.0, 0.93, 17.36], [2.6, 4.66, 17.36], [3.23, 0.93, 17.36], [0.63, 4.66, 17.36], [0.0, 3.73, 18.98], [2.6, 1.87, 18.98], [3.23, 3.73, 18.98], [0.63, 1.87, 18.98], [0.0, 0.93, 20.6], [2.6, 4.66, 20.6], [3.23, 0.93, 20.6], [0.63, 4.66, 20.6], [0.0, 3.73, 22.21], [2.6, 1.87, 22.21], [3.23, 3.73, 22.21], [0.63, 1.87, 22.21], [5.19, 0.9, 23.77], [2.58, 4.71, 23.76], [3.22, 0.92, 23.86], [0.62, 4.72, 23.77], [5.12, 3.69, 25.2], [2.56, 1.8, 25.47], [3.16, 3.69, 25.39], [0.58, 1.86, 25.44], [5.16, 0.78, 26.93], [2.43, 4.67, 26.88], [3.18, 1.03, 27.21], [0.48, 4.73, 26.86], [4.87, 3.37, 27.83], [2.3, 1.93, 28.84], [3.13, 3.78, 28.54], [0.35, 1.81, 28.62], [5.06, 6.31, 7.92], [2.47, 10.49, 7.92], [3.24, 6.58, 7.67], [0.64, 10.23, 7.68], [5.2, 9.29, 9.24], [2.6, 7.51, 9.25], [3.23, 9.36, 9.3], [0.63, 7.44, 9.3], [5.19, 6.51, 10.93], [2.59, 10.28, 10.93], [3.22, 6.55, 10.89], [0.62, 10.25, 10.89], [0.0, 9.33, 12.52], [2.6, 7.46, 12.52], [3.23, 9.33, 12.52], [0.63, 7.46, 12.52], [0.0, 6.53, 14.13], [2.6, 10.26, 14.13], [3.23, 6.53, 14.13], [0.63, 10.26, 14.13], [0.0, 9.33, 15.75], [2.6, 7.46, 15.75], [3.23, 9.33, 15.75], [0.63, 7.46, 15.75], [0.0, 6.53, 17.36], [2.6, 10.26, 17.36], [3.23, 6.53, 17.36], [0.63, 10.26, 17.36], [0.0, 9.33, 18.98], [2.6, 7.46, 18.98], [3.23, 9.33, 18.98], [0.63, 7.46, 18.98], [0.0, 6.53, 20.6], [2.6, 10.26, 20.6], [3.23, 6.53, 20.6], [0.63, 10.26, 20.6], [0.0, 9.33, 22.21], [2.6, 7.46, 22.21], [3.23, 9.33, 22.21], [0.63, 7.46, 22.21], [5.15, 6.57, 23.79], [2.64, 10.23, 23.86], [3.18, 6.57, 23.9], [0.65, 10.26, 23.84], [0.05, 9.33, 25.43], [2.51, 7.52, 25.49], [3.28, 9.34, 25.55], [0.55, 7.45, 25.44], [4.9, 6.57, 26.94], [2.88, 10.25, 27.25], [2.94, 6.53, 27.17], [0.87, 10.27, 26.98], [0.77, 9.4, 28.69], [1.93, 6.49, 28.94], [3.89, 9.84, 28.97], [0.28, 7.47, 28.55], [4.2, 0.36, 42.73], [1.6, 2.22, 42.25], [1.6, 0.36, 39.5], [4.2, 2.23, 40.02], [4.2, 0.36, 36.78], [1.6, 2.22, 36.78], [1.61, 0.28, 34.05], [4.22, 2.16, 33.54], [4.48, 0.42, 30.31], [1.78, 2.1, 31.54], [4.2, 4.09, 42.73], [1.6, 5.96, 42.25], [1.6, 4.09, 39.5], [4.2, 5.96, 40.02], [4.2, 4.09, 36.78], [1.6, 5.96, 36.78], [1.57, 4.08, 34.03], [4.16, 6.04, 33.49], [3.98, 4.13, 30.71], [1.54, 5.94, 31.49], [4.2, 7.82, 42.73], [1.6, 9.69, 42.25], [1.6, 7.82, 39.5], [4.2, 9.69, 40.02], [4.2, 7.82, 36.78], [1.6, 9.69, 36.78], [1.58, 7.88, 34.01], [4.19, 9.73, 33.34], [4.17, 7.94, 30.43], [1.56, 9.72, 31.35]], "relaxed_positions_A": [[5.06, 0.71, 7.92], [2.47, 4.9, 7.92], [3.24, 0.98, 7.67], [0.64, 4.63, 7.68], [5.2, 3.69, 9.24], [2.6, 1.91, 9.25], [3.23, 3.76, 9.3], [0.63, 1.84, 9.3], [5.19, 0.92, 10.93], [2.59, 4.68, 10.93], [3.22, 0.95, 10.89], [0.62, 4.65, 10.89], [0.0, 3.73, 12.52], [2.6, 1.87, 12.52], [3.23, 3.73, 12.52], [0.63, 1.87, 12.52], [0.0, 0.93, 14.13], [2.6, 4.66, 14.13], [3.23, 0.93, 14.13], [0.63, 4.66, 14.13], [0.0, 3.73, 15.75], [2.6, 1.87, 15.75], [3.23, 3.73, 15.75], [0.63, 1.87, 15.75], [0.0, 0.93, 17.36], [2.6, 4.66, 17.36], [3.23, 0.93, 17.36], [0.63, 4.66, 17.36], [0.0, 3.73, 18.98], [2.6, 1.87, 18.98], [3.23, 3.73, 18.98], [0.63, 1.87, 18.98], [0.0, 0.93, 20.6], [2.6, 4.66, 20.6], [3.23, 0.93, 20.6], [0.63, 4.66, 20.6], [0.0, 3.73, 22.21], [2.6, 1.87, 22.21], [3.23, 3.73, 22.21], [0.63, 1.87, 22.21], [5.2, 0.9, 23.79], [2.59, 4.71, 23.78], [3.23, 0.92, 23.85], [0.62, 4.72, 23.77], [5.15, 3.7, 25.24], [2.58, 1.8, 25.48], [3.18, 3.69, 25.38], [0.6, 1.86, 25.44], [5.19, 0.76, 26.94], [2.48, 4.66, 26.9], [3.2, 1.03, 27.2], [0.51, 4.71, 26.89], [4.97, 3.38, 27.97], [2.34, 1.95, 28.83], [3.19, 3.8, 28.54], [0.39, 1.74, 28.62], [5.06, 6.31, 7.92], [2.47, 10.49, 7.92], [3.24, 6.58, 7.67], [0.64, 10.23, 7.68], [5.2, 9.29, 9.24], [2.6, 7.51, 9.25], [3.23, 9.36, 9.3], [0.63, 7.44, 9.3], [5.19, 6.51, 10.93], [2.59, 10.28, 10.93], [3.22, 6.55, 10.89], [0.62, 10.25, 10.89], [0.0, 9.33, 12.52], [2.6, 7.46, 12.52], [3.23, 9.33, 12.52], [0.63, 7.46, 12.52], [0.0, 6.53, 14.13], [2.6, 10.26, 14.13], [3.23, 6.53, 14.13], [0.63, 10.26, 14.13], [0.0, 9.33, 15.75], [2.6, 7.46, 15.75], [3.23, 9.33, 15.75], [0.63, 7.46, 15.75], [0.0, 6.53, 17.36], [2.6, 10.26, 17.36], [3.23, 6.53, 17.36], [0.63, 10.26, 17.36], [0.0, 9.33, 18.98], [2.6, 7.46, 18.98], [3.23, 9.33, 18.98], [0.63, 7.46, 18.98], [0.0, 6.53, 20.6], [2.6, 10.26, 20.6], [3.23, 6.53, 20.6], [0.63, 10.26, 20.6], [0.0, 9.33, 22.21], [2.6, 7.46, 22.21], [3.23, 9.33, 22.21], [0.63, 7.46, 22.21], [5.16, 6.57, 23.8], [2.64, 10.23, 23.88], [3.18, 6.57, 23.89], [0.66, 10.25, 23.84], [0.06, 9.32, 25.45], [2.52, 7.52, 25.51], [3.29, 9.35, 25.56], [0.55, 7.44, 25.45], [4.92, 6.56, 26.98], [2.89, 10.25, 27.28], [2.96, 6.53, 27.16], [0.89, 10.24, 27.0], [0.76, 9.38, 28.73], [1.97, 6.5, 28.93], [3.92, 9.83, 28.99], [0.28, 7.44, 28.61], [4.18, 0.37, 42.48], [1.58, 2.23, 42.01], [1.58, 0.37, 39.26], [4.17, 2.24, 39.77], [4.18, 0.37, 36.53], [1.58, 2.23, 36.53], [1.57, 0.3, 33.92], [4.18, 2.16, 33.45], [4.45, 0.43, 30.3], [1.78, 2.07, 31.46], [4.18, 4.1, 42.48], [1.58, 5.97, 42.01], [1.58, 4.1, 39.26], [4.17, 5.97, 39.77], [4.18, 4.1, 36.53], [1.58, 5.97, 36.53], [1.52, 4.07, 33.88], [4.1, 6.07, 33.47], [3.84, 4.21, 30.74], [1.43, 5.94, 31.43], [4.18, 7.83, 42.48], [1.58, 9.7, 42.01], [1.58, 7.83, 39.26], [4.17, 9.7, 39.77], [4.18, 7.83, 36.53], [1.58, 9.7, 36.53], [1.52, 7.89, 33.87], [4.16, 9.77, 33.22], [4.14, 7.96, 30.45], [1.56, 9.76, 31.3]], "largest_force_eV_per_A": 0.059}, "notes_on_the_results": {"warnings": ["The Fermi level has reached r²SCAN's own conduction band, whose carriers hold it back, so the barriers are less sure. The edges are read just behind the relaxed atoms.", "A negative barrier's size isn't reliable, since the edges were corrected after the charge had settled, and the k-mesh misses the band's extremum. It means that there is little or no barrier, and that the other is about the gap.", "In the joined cell, through much of the slab of NdHg, some distances between neighbours have changed by about 0.4 Å beyond any strain, so it may no longer have the structure that is named."]}, "run_times": ["structure search with the learned potential PET-MAD and D3 (142 atoms): 282 s on 16 vCPUs (AMD EPYC).", "r²SCAN+rVV10 potentials and edges of a bulk crystal in our DFT code (4 atoms): 4 s on 16 vCPUs (AMD EPYC).", "HSE06 band edges of a bulk crystal in our DFT code (4 atoms): 13 s on 16 vCPUs (Intel Xeon).", "r²SCAN+rVV10 relaxation of a slab in our DFT code, 3 runs (30 to 142 atoms): 85 to 365 s each on 16 vCPUs (AMD EPYC, Intel Xeon).", "r²SCAN+rVV10 single point of a slab in our DFT code (142 atoms): 405 s on 60 vCPUs (Intel Xeon).", "r²SCAN+rVV10 single point of a slab in our DFT code, 2 runs (30 to 112 atoms): 44 to 124 s each on 16 vCPUs (AMD EPYC)."]}